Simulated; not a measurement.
{"series": "Ordered monolayers: R = octyl; Ge(111), with one H on each top Ge atom; 4.81 molecules per nm²", "what_changes": "the head", "about": "These values are gathered from the members' own records, and the series may have further members that aren't given here. A pair of members is compared in the methods that have both. The methods disagree on it if two put it in opposite orders, each by more than any stated margin, and it's otherwise too close to tell if one is within that margin. Signs are counted likewise. A percentage is null where the mean size is within the margin. Agreement between methods doesn't show that they're right.", "quantities": [{"quantity": "the energy of the equation, per molecule, in eV", "methods_and_checks": ["Plane-wave PAW DFT in VASP 6.6.1, at 0 K with no vibrations. rev-vdW-DF2 relaxed the structures, and r²SCAN+rVV10, optB88-vdW and BEEF-vdW are single points on those. These calculations missed our marks against measured monolayers, as their changes of work function are off by 69 to 87%, mostly too negative, and their energies are unchecked. A second, harder search of 55 random layers found a packing over 0.1 eV lower for 3 of them, by up to 0.3 eV (16%). It moved their changes of work function, which depend strongly on the packing, by about 0.14 eV (12%) on average, and by up to 1.6 eV."], "members": [{"member": "Ge–H* + R–CH=CH₂ → Ge–CH₂CH₂R*", "rev-vdW-DF2": -1.95, "r²SCAN+rVV10": -2.07, "optB88-vdW": -2.26, "BEEF-vdW": -1.56}, {"member": "Ge–H* + R–C≡CH → Ge–CH=CHR*", "rev-vdW-DF2": -2.56, "r²SCAN+rVV10": -2.68, "optB88-vdW": -2.86, "BEEF-vdW": -2.26}], "agreement": {"margin": 0.1, "all methods": {"on_each_member's_sign": {"agree": 2, "disagree": 0}, "on_each_pair's_order": {"agree": 1, "disagree": 0}}, "r²SCAN+rVV10 against rev-vdW-DF2": {"on_each_member's_sign": {"agree": 2, "disagree": 0}, "on_each_pair's_order": {"agree": 1, "disagree": 0}, "mean_difference": -0.12, "mean_absolute_difference_as_percent_of_the_mean_size": 5.3, "mean_absolute_difference_in_changes_between_members_as_percent_of_their_mean_size": 0.0}, "optB88-vdW against rev-vdW-DF2": {"on_each_member's_sign": {"agree": 2, "disagree": 0}, "on_each_pair's_order": {"agree": 1, "disagree": 0}, "mean_difference": -0.305, "mean_absolute_difference_as_percent_of_the_mean_size": 13.5, "mean_absolute_difference_in_changes_between_members_as_percent_of_their_mean_size": 1.6}, "BEEF-vdW against rev-vdW-DF2": {"on_each_member's_sign": {"agree": 2, "disagree": 0}, "on_each_pair's_order": {"agree": 1, "disagree": 0}, "mean_difference": 0.345, "mean_absolute_difference_as_percent_of_the_mean_size": 15.3, "mean_absolute_difference_in_changes_between_members_as_percent_of_their_mean_size": 14.8}}}, {"quantity": "the change of work function, in eV", "methods_and_checks": ["Plane-wave PAW DFT in VASP 6.6.1, at 0 K with no vibrations. rev-vdW-DF2 relaxed the structures, and r²SCAN+rVV10, optB88-vdW and BEEF-vdW are single points on those. These calculations missed our marks against measured monolayers, as their changes of work function are off by 69 to 87%, mostly too negative, and their energies are unchecked. A second, harder search of 55 random layers found a packing over 0.1 eV lower for 3 of them, by up to 0.3 eV (16%). It moved their changes of work function, which depend strongly on the packing, by about 0.14 eV (12%) on average, and by up to 1.6 eV."], "members": [{"member": "Ge–H* + R–CH=CH₂ → Ge–CH₂CH₂R*", "rev-vdW-DF2": -0.88, "r²SCAN+rVV10": -0.87, "optB88-vdW": -0.89, "BEEF-vdW": -0.89}, {"member": "Ge–H* + R–C≡CH → Ge–CH=CHR*", "rev-vdW-DF2": -1.07, "r²SCAN+rVV10": -1.09, "optB88-vdW": -1.08, "BEEF-vdW": -1.07}], "agreement": {"margin": 0.3, "all methods": {"on_each_member's_sign": {"agree": 2, "disagree": 0}, "on_each_pair's_order": {"agree": 0, "disagree": 0, "too_close_to_tell": 1}}, "r²SCAN+rVV10 against rev-vdW-DF2": {"on_each_member's_sign": {"agree": 2, "disagree": 0}, "on_each_pair's_order": {"agree": 0, "disagree": 0, "too_close_to_tell": 1}, "mean_difference": -0.005, "mean_absolute_difference_as_percent_of_the_mean_size": 1.5, "mean_absolute_difference_in_changes_between_members_as_percent_of_their_mean_size": null}, "optB88-vdW against rev-vdW-DF2": {"on_each_member's_sign": {"agree": 2, "disagree": 0}, "on_each_pair's_order": {"agree": 0, "disagree": 0, "too_close_to_tell": 1}, "mean_difference": -0.01, "mean_absolute_difference_as_percent_of_the_mean_size": 1.0, "mean_absolute_difference_in_changes_between_members_as_percent_of_their_mean_size": null}, "BEEF-vdW against rev-vdW-DF2": {"on_each_member's_sign": {"agree": 2, "disagree": 0}, "on_each_pair's_order": {"agree": 0, "disagree": 0, "too_close_to_tell": 1}, "mean_difference": -0.005, "mean_absolute_difference_as_percent_of_the_mean_size": 0.5, "mean_absolute_difference_in_changes_between_members_as_percent_of_their_mean_size": null}}}]}